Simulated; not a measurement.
{"property": "nucleation of a metal on a surface: a small cluster, flat against heaped", "metal": "Mn", "atoms": 2, "substrate": "bare AlN(10-10)", "series": ["Mn clusters on bare AlN(10-10), by the number of atoms", "Clusters of 2 atoms on bare AlN(10-10), by the metal", "Clusters of 2 Mn atoms, by the substrate"], "slab": "The slab was cut from the bulk crystal, with 4 bilayers and a bare, relaxed back. The lowest 2 are held. Its cell has 96 atoms.", "method": "Plane-wave PAW DFT, with a dipole correction, a 2×2 k-mesh and 0.03 eV of Gaussian smearing, from which the energies are extrapolated to none. r²SCAN+rVV10 (cutoff 510 eV) chose the structures. PBEsol (510 eV) and rev-vdW-DF2 (510 eV) relaxed those again wherever they give a value, with no wider search. All are on r²SCAN+rVV10's lattice. HSE06+D3(BJ) (510 eV) gives single points on r²SCAN+rVV10's structures. In the DFT code each final energy had a search for lower electronic states with collinear spins, which doesn't try every magnetic order. There is no spin–orbit, zero-point or thermal term, and no vibrations were calculated. The free atom is in each method's lowest state, which needn't be the real atom's.", "search": "The learned potentials PET-MAD-S v1.6.0 and PET-OMat-S v1.0.0 (with D3) and a third one relaxed 350 random, grown and altered starts, and any that split or came within 4.3 Å of its periodic image was dropped. r²SCAN+rVV10 at 450 eV on a 1×1 k-mesh shifted off Γ began to relax 11 of their low structures, and went on with 4, of which 1 had the full settings. A potential also chose some of the relaxations' steps, but every structure here ends on DFT's own forces (at most 0.06 eV/Å, or 0.08 in the other relaxed methods).", "definitions": "A cluster is heaped if an atom sits on top of others, or stands over 1.2 Å above one and clearly further from the slab, so an upright one counts. Any other is called flat, and can be tilted, puckered or even three-dimensional. Either may be a saddle. One under which a bond of the slab has parted counts apart, as reacted. Reactions, alloying and defects weren't searched for. But for their difference, the energies are of the lower of flat and heaped, and a positive binding is a gain.", "known_errors": "This method missed our own marks against measurements. In r²SCAN+rVV10, dimers' binding on metals had a median error of 47% (0.09 eV; always guessing the measured median gives 34%), too strong in 6 of 14, with the right sign in 10 of 11 changes over 0.1 eV. Lone atoms' binding, nearly all on metals, had a median error of 26% (0.53 eV; always guessing the measured median gives 15%), too strong in 21 of 26, with the right sign in 48 of 62 changes over 0.1 eV. Whether the flat cluster of six is the lower gave the observed wetting in 50 of 59 pairs, and wrongly said 'wets' in 9 and 'does not wet' in 0, while guessing that metals alone are wetted gets 50. No nitride, silica or passivated face was among these. A search of twice the effort from another seed, on 25 random pairs of this sort, ended over 0.1 eV lower for 8 of 129 structures and as much higher for 1 (by at most 1.2 eV, or 11% of that one's binding against free atoms). It found 6 forms that the first hadn't, and missed 3. With a denser mesh (and a metal one layer thicker) or a wider sheet, the binding per atom of 12 clusters of four against free atoms moved by at most 0.09 eV (2%). Heaped less flat moved by at most 0.11 eV (10% of its mean size), but for one case whose new search missed the lowest heap, by 2.0 eV.", "doubts": ["Some of these results are doubtful; see the notes after them."], "energies_eV": {"binding per atom, against lone adatoms": {"r²SCAN+rVV10": 0.27, "PBEsol": 0.44, "rev-vdW-DF2": 0.29, "HSE06+D3(BJ)": 0.19}, "binding of the last atom, against a lone adatom": {"r²SCAN+rVV10": 0.53, "PBEsol": 0.89, "rev-vdW-DF2": 0.58, "HSE06+D3(BJ)": 0.39}, "binding per atom, against free atoms": {"r²SCAN+rVV10": 2.53, "PBEsol": 2.8, "rev-vdW-DF2": 2.39, "HSE06+D3(BJ)": 2.27}}, "agreement_on_the_sign": {"binding per atom, against lone adatoms": "all 4 methods agree"}, "forms_not_found": {"heaped": "Of the heaped structures that r²SCAN+rVV10 followed, 3 became flat."}, "structures_in_r²SCAN+rVV10": {"surface_cell_ang": [[10.56, 0.0], [-4.69, 8.77]], "flat": {"shape": "a line", "raised_atoms": 0, "distances_between_neighbours_ang": [3.11], "each_atom's_nearest_in_the_slab_ang": ["N 2.33, N 2.33, Al 2.53, N 2.63", "N 2.14, N 2.14"], "heights_over_the_clean_slab's_highest_atom_but_H_ang": [1.39, 1.53], "largest_move_of_a_slab_atom_but_H_ang": 0.26, "bader_charge_e": 1.27, "atoms'_Hirshfeld_moments_muB": [4.4, 4.4], "moment_of_the_cell_muB": 8.0, "highest_filled_and_lowest_empty_level_on_the_mesh_from_the_vacuum_eV": [-3.76, -2.67], "binding_within_the_cluster_lifted_off_and_frozen_eV": 0.3, "binding_of_that_frozen_cluster_to_the_slab_eV": 4.77, "distance_to_its_periodic_image_ang": 6.8, "atoms_from_its_middle_ang": ["Mn 0.73 -1.37 -0.07", "Mn -0.73 1.37 0.07"], "nearest_slab_atoms_ang": ["N -2.26 1.14 -1.41", "N 0.31 2.51 -1.41", "N 0.02 -3.13 -1.42", "N 2.59 -1.75 -1.42", "Al 1.08 -2.02 -2.49", "Al -1.44 -0.54 -1.50", "Al 1.25 0.90 -1.50", "N 0.20 -0.37 -2.45", "Al -1.29 2.42 -2.36"]}}, "states_in_HSE06+D3(BJ)": {"flat": {"moment_of_the_cell_muB": 8.0, "highest_filled_and_lowest_empty_level_on_the_mesh_from_the_vacuum_eV": [-3.72, -2.36]}, "clean slab": {"band_edges_from_the_vacuum_on_a_2x2_mesh_through_Gamma_eV": [-6.3, -2.43]}}, "lone_adatom": {"binding_against_the_free_atom_eV": {"r²SCAN+rVV10": 2.27, "PBEsol": 2.35, "rev-vdW-DF2": 2.1, "HSE06+D3(BJ)": 2.08}, "in_r²SCAN+rVV10": {"each_atom's_nearest_in_the_slab_ang": ["N 2.04"], "heights_over_the_clean_slab's_highest_atom_but_H_ang": [1.79], "largest_move_of_a_slab_atom_but_H_ang": 0.29, "bader_charge_e": 0.18, "atoms'_Hirshfeld_moments_muB": [5.0], "moment_of_the_cell_muB": 5.0, "highest_filled_and_lowest_empty_level_on_the_mesh_from_the_vacuum_eV": [-4.53, -2.7]}}, "free_atom's_unpaired_electrons": {"r²SCAN+rVV10": 5.0, "PBEsol": 5.0, "rev-vdW-DF2": 5.0, "HSE06+D3(BJ)": 5.0}, "clean_slab_in_r²SCAN+rVV10": {"band_edges_from_the_vacuum_on_a_2x2_mesh_through_Gamma_eV": [-5.83, -2.68]}, "notes_on_the_results": {"doubts": ["The program questioned the state or energy of the flat cluster in r²SCAN+rVV10 (unconfirmed_state)."]}, "run_times": ["relaxations with a learned potential, and not DFT, 5 runs (97 to 98 atoms): 1 to 14 s each on one shared H100.", "search for a cluster's structures on the learned potential PET-MAD-S v1.6.0, 2 runs (97 to 98 atoms): 176 to 501 s each on 8 vCPUs (AMD EPYC, Intel Xeon).", "search for a cluster's structures on the learned potential PET-OMat-S v1.0.0, 2 runs (97 to 98 atoms): 123 to 276 s each on 8 vCPUs (Intel Xeon).", "r²SCAN+rVV10 points of a first look at a cluster, in the DFT code, 10 runs (97 to 98 atoms): 70 to 504 s each on 8 vCPUs (AMD EPYC, AMD EPYC 9755, Intel Xeon).", "r²SCAN+rVV10 points of a first look at a cluster (first steps chosen on PET-MAD-S v1.6.0, corrected to them), in the DFT code, 2 runs (97 to 98 atoms): 201 to 221 s each on 8 vCPUs (AMD EPYC 9755).", "r²SCAN+rVV10 points of a first look at a cluster (first steps chosen on PET-OMat-S v1.0.0, corrected to them), in the DFT code, 6 runs (97 to 98 atoms): 90 to 286 s each on 8 vCPUs (AMD EPYC 9755, Intel Xeon).", "r²SCAN+rVV10 points that relax a cluster, in the DFT code, 4 runs (97 to 98 atoms): 32 to 177 s each on 8 vCPUs (AMD EPYC 9755, Intel Xeon).", "r²SCAN+rVV10 points that relax a cluster (first steps chosen on PET-OMat-S v1.0.0, corrected to them), in the DFT code, 3 runs (97 to 98 atoms): 51 to 1,925 s each on 8 vCPUs (Intel Xeon).", "r²SCAN+rVV10 points that relax a cluster, with the search for lower states (first steps chosen on PET-OMat-S v1.0.0, corrected to them), in the DFT code (98 atoms): 800 s on 16 vCPUs (AMD EPYC 9755).", "PBEsol points that relax a cluster, with the search for lower states (first steps chosen on PET-OMat-S v1.0.0, corrected to them), in the DFT code (98 atoms): 315 s on 16 vCPUs (Intel Xeon).", "rev-vdW-DF2 points that relax a cluster, with the search for lower states (first steps chosen on PET-OMat-S v1.0.0, corrected to them), in the DFT code (98 atoms): 149 s on 16 vCPUs (AMD EPYC).", "HSE06+D3(BJ) single point of a cluster on its slab, with the search for lower states, in the DFT code, 2 runs (97 to 98 atoms): 693 to 994 s each on 32 vCPUs (AMD EPYC 9755).", "r²SCAN+rVV10 single points of a cluster lifted off its slab, with the search for lower states, in the DFT code (2 atoms): 63 s on 8 vCPUs (AMD EPYC 9755).", "r²SCAN+rVV10 relaxation of a clean slab (96 atoms): 105 s on 16 vCPUs (AMD EPYC).", "test of whether clusters break a slab's bonds, on the learned potential PET-MAD-S v1.6.0 (100 atoms): 267 s on 4 vCPUs (AMD EPYC).", "test of whether clusters break a slab's bonds, on the learned potential PET-OMat-S v1.0.0 (100 atoms): 84 s on 4 vCPUs (Intel Xeon).", "drawing of a cluster's random starts, 14 runs (97 to 102 atoms): 2 to 4 s each on 4 vCPUs (Intel Xeon).", "r²SCAN+rVV10 points that relax a cluster (first steps chosen on PET-MAD-S v1.6.0, corrected to them), in the DFT code (97 atoms): 185 s on 8 vCPUs (AMD EPYC 9755).", "r²SCAN+rVV10 points that relax a cluster, with the search for lower states, in the DFT code (97 atoms): 136 s on 16 vCPUs (Intel Xeon).", "PBEsol relaxation of a clean slab, 2 runs (96 atoms): 12 to 35 s each on 16 vCPUs (AMD EPYC).", "PBEsol points that relax a cluster, with the search for lower states, in the DFT code (97 atoms): 232 s on 16 vCPUs (Intel Xeon).", "rev-vdW-DF2 relaxation of a clean slab, 2 runs (96 atoms): 19 to 56 s each on 16 vCPUs (AMD EPYC).", "rev-vdW-DF2 points that relax a cluster, with the search for lower states, in the DFT code (97 atoms): 439 s on 16 vCPUs (Intel Xeon).", "r²SCAN+rVV10 single point of a clean slab, with the search for lower states, in the DFT code (96 atoms): 53 s on 16 vCPUs (AMD EPYC).", "r²SCAN+rVV10 states of a free atom in the DFT code (1 atoms): 39 s on 8 vCPUs (AMD EPYC).", "r²SCAN+rVV10 single point of a clean slab, for its band edges, in the DFT code (96 atoms): 10 s on one H200.", "PBEsol single point of a clean slab, with the search for lower states, in the DFT code (96 atoms): 61 s on 16 vCPUs (AMD EPYC).", "PBEsol states of a free atom in the DFT code (1 atoms): 24 s on 8 vCPUs (Intel Xeon).", "rev-vdW-DF2 single point of a clean slab, with the search for lower states, in the DFT code (96 atoms): 62 s on 16 vCPUs (AMD EPYC).", "rev-vdW-DF2 states of a free atom in the DFT code (1 atoms): 78 s on 8 vCPUs (Intel Xeon).", "HSE06+D3(BJ) single point of a clean slab, with the search for lower states, in the DFT code (96 atoms): 27 s on one H200.", "HSE06+D3(BJ) states of a free atom in the DFT code (1 atoms): 58 s on 8 vCPUs (Intel Xeon).", "HSE06+D3(BJ) single point of a clean slab, for its band edges, in the DFT code (96 atoms): 9 s on one H100."]}